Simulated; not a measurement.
{"material": "F-43m InSb(110) on Imma MgB₇(011)", "family": "junctions of semiconductors and insulators", "design": {"substrate": "MgB7", "film": "InSb", "fit": 1}, "method": "One abrupt interface between two stoichiometric slabs in vacuum, at 0 K, with the film strained to the substrate. Indices are on the axes of each space group's standard setting. Each crystal was relaxed beforehand in r²SCAN+rVV10 in VASP. The learned potential PET-MAD ranked its faces and endings, and with D3 chose the arrangement, and but for magnetic metals and some other magnets set the film's thinning and inner displacements and each slab's far face, which DFT holds as they are. r²SCAN+rVV10 in our DFT code (PAW, 480 eV, dipole correction) relaxed up to 6 Å on each side of the interface, and the same atoms of each slab alone, for up to three pairs of endings. The values are those of the pair with the highest work of separation less the cost of its two cuts, which is the potential's less what the bare slabs gain in DFT. Band edges are those of the unstrained bulk crystals in HSE06, plus any spin–orbit shift from r²SCAN in VASP, lined up by the atoms' potentials in each slab's middle, and followed to the interface along any field there.", "check_against_measurements": {"summary": "The valence offsets were compared with published measurements on 103 pairs, whatever face was measured, and the conduction offsets on 40, many of them derived from measured gaps. They were 0.91 and 0.93 eV off (root mean square). Half of the valence offsets were within 0.38 eV, but 19 missed by over 1 eV, and the worst by 3.9 eV. Sorted afterwards, those with a face that is said to be made neutral by a partly filled plane, or with a warning of a field, did no better than predicting no change, and those with a gap of over 6 eV were about 1.2 eV off. The work and the dipole are unchecked. About a fifth of the library was added after this comparison: most of its magnets, ordered alloys and semimetals, every crystal of over 24 atoms, and those with Pr, Nd or a noble gas.", "properties": {"valence offset": {"bar": "missed, with a mean error in a change of 0.92 eV, against a bar of 0.35 and 1.76 for predicting no change", "least_change_taken_as_resolved": "0.95 eV"}, "conduction offset": {"bar": "missed, with a mean error in a change of 0.70 eV, against a bar of 0.35 and 1.42 for predicting no change", "least_change_taken_as_resolved": "0.95 eV"}}}, "known_limit": "Our DFT code often warns that a k-mesh, which is shifted off Γ, lacks the crystal's symmetry. For 107 bulk crystals with that warning, the HSE06 gaps were within 0.1 eV of VASP's. Its effect on the slabs is untested.", "warnings": ["Only those faces of MgB₇ that have small cells were tried, so it may have one of lower energy.", "Nothing tests how far the two crystals would react in time, or whether this interface could be grown. Other faces, endings or oxygen contents can give very different values."], "caution": "Some of these results are doubtful; see the notes after them.", "substrate": {"formula": "MgB7", "space_group": "Imma", "lattice_lengths_A": [5.954, 10.416, 8.092], "face": "(011)", "cells_in_the_ending": 1, "outer_planes_before_relaxing": "MgB₅, B₄ at 1.1 Å, B at 1.3 Å, B at 2.0 Å", "on_the_relaxed_bare_face": "each element's outermost atom lies at a depth of 0.0 Å for B and 0.2 Å for Mg", "hse06_gap_eV": 2.15, "r2scan_rvv10_gap_without_spin_orbit_coupling_eV": 1.67, "spin_orbit_coupling_included": false, "bare_ionisation_energy_eV": 5.9, "bare_electron_affinity_eV": 3.75}, "film": {"formula": "InSb", "space_group": "F-43m", "lattice_lengths_A": [6.528, 6.528, 6.528], "face": "(110)", "cells_in_the_ending": 1, "outer_planes_before_relaxing": "InSb, InSb at 2.3 Å", "on_the_relaxed_bare_face": "each element's outermost atom lies at a depth of 0.0 Å for Sb and 0.9 Å for In", "note": "The lattice lengths are the unstrained crystal's, and the bare levels the strained film's.", "hse06_gap_eV": 0.09, "r2scan_rvv10_gap_without_spin_orbit_coupling_eV": 0.09, "spin_orbit_coupling_included": true, "bare_ionisation_energy_eV": 4.55, "bare_electron_affinity_eV": 4.46}, "fit": "4 cells of InSb(110) on 3 of MgB₇(011), with [1-1-1] along [31-1], in 117.8 Å² and 368 atoms; the film is strained by +1.0% and −3.2% in the plane and +0.5% along its normal", "values": {"valence_offset_eV": 0.53, "conduction_offset_eV": -1.54, "work_of_separation_J_per_m2": 1.45, "shortest_distance_across_A": 2.28, "interface_dipole_eV": -0.82, "alignment": "straddling (type I), with the lower conduction edge in InSb and the higher valence edge in InSb"}, "standard_errors": {}, "definitions": {"valence_offset_eV": "The film's valence edge less the substrate's.", "conduction_offset_eV": "The film's conduction edge less the substrate's.", "work_of_separation_J_per_m2": "The energy to part the interface into two relaxed slabs, with the film still strained.", "shortest_distance_across_A": "The shortest distance between an atom of the substrate and one of the film.", "interface_dipole_eV": "How far joining raises the film's levels against the substrate's, from where a common vacuum level puts them."}, "search": ["the learned potential PET-MAD, with D3's dispersion, relaxed 32 placings, and has a work of separation of 1.32 J/m² for this one", "MgB₇ ends, before relaxing and in one cell of its face, in MgB₅, B₄ at 1.1 Å, B at 1.3 Å, B at 2.0 Å", "InSb ends, before relaxing and in one cell of its face, in InSb, InSb at 2.3 Å"], "other_endings": [], "bonding": "shortest distance across 2.28 Å (In–B, the film's atom first); contacts within 1.17 times their covalent radii and 0.7 Å of both atoms' shortest: In–B 4.2 per nm² at 2.28–2.63 Å, Sb–B 4.2 per nm² at 2.29–2.43 Å, Sb–Mg 0.8 per nm² at 2.86 Å", "structure": {"cell_A": [[8.932, 6.595, 0.0], [-8.932, 6.595, 0.0], [0.0, 0.0, 56.0]], "symbols": "B B Mg B B B B B B B B B B B B Mg Mg B B B B B B B B B B B B Mg B B B B Mg B B B B B B B B B B B B Mg Mg B B B B B B B B B B B B Mg B B B B Mg B B B B B B B B B B B B Mg Mg B B B B B B B B B B B B Mg B B B B Mg B B B B B B B B B B B B Mg Mg B B B B B B B B B B B B Mg B B B B Mg B B B B B B B B B B B B Mg Mg B B B B B B B B B B B B Mg B B B B Mg B B B B B B B B B B B B Mg Mg B B B B B B B B B B B B Mg B B B B Mg B B B B B B B B B B B B Mg Mg B B B B B B B B B B B B Mg B B B B Mg B B B B B B B B B B B B Mg Mg B B B B B B B B B B B B Mg B B B B Mg B B B B B B B B B B B B Mg Mg B B B B B B B B B B B B Mg B B In Sb In Sb In Sb In Sb In Sb In Sb In Sb In Sb In Sb In Sb In Sb In Sb In Sb In Sb In Sb In Sb In Sb In Sb In Sb In Sb In Sb In Sb In Sb In Sb In Sb In Sb In Sb In Sb In Sb In Sb In Sb In Sb In Sb In Sb In Sb In Sb In Sb In Sb In Sb In Sb", "substrate_atoms": 288, "positions_from_the_learned_potential_A": [[0.85, 8.77, 7.55], [-0.85, 8.77, 7.56], [0.02, 11.01, 7.7], [-1.38, 7.0, 7.6], [1.38, 7.01, 7.6], [-5.96, 5.99, 7.84], [2.98, 6.88, 8.13], [0.0, 7.6, 8.48], [3.89, 9.58, 8.53], [2.07, 9.58, 8.53], [-5.95, 4.53, 8.77], [2.98, 8.31, 9.35], [-4.5, 4.09, 9.81], [1.53, 10.69, 9.81], [0.0, 11.46, 9.94], [-7.47, 6.51, 9.9], [-4.44, 6.5, 9.9], [0.0, 8.07, 10.24], [1.51, 8.96, 10.2], [-1.51, 8.96, 10.19], [-5.95, 4.81, 10.62], [2.98, 8.57, 11.19], [2.06, 10.12, 11.46], [3.9, 10.12, 11.46], [-0.0, 12.15, 11.54], [-5.95, 6.39, 11.5], [2.98, 7.23, 12.28], [-7.46, 6.16, 12.4], [-4.45, 6.16, 12.4], [0.0, 8.47, 12.45], [-0.93, 11.0, 12.55], [0.93, 11.0, 12.55], [-2.05, 7.08, 13.82], [2.05, 7.08, 13.82], [2.98, 9.61, 13.92], [-4.45, 5.32, 13.97], [1.47, 11.92, 13.97], [0.0, 10.85, 14.09], [-5.95, 5.15, 14.83], [0.0, 12.53, 14.84], [0.93, 7.94, 14.93], [-0.93, 7.94, 14.93], [0.0, 9.47, 15.16], [0.0, 6.67, 15.78], [1.47, 9.09, 16.16], [-1.47, 9.09, 16.16], [2.98, 9.96, 16.21], [-4.47, 4.93, 16.38], [1.49, 11.52, 16.38], [0.0, 13.08, 16.55], [-1.47, 7.36, 16.59], [1.47, 7.36, 16.59], [0.0, 9.78, 16.98], [0.0, 6.98, 17.6], [-0.93, 8.51, 17.83], [0.93, 8.51, 17.83], [2.98, 10.51, 17.92], [0.0, 11.3, 17.93], [-5.95, 5.6, 18.67], [-4.48, 4.53, 18.79], [1.51, 11.13, 18.79], [2.98, 6.84, 18.84], [2.05, 9.37, 18.94], [3.9, 9.37, 18.94], [-5.03, 5.45, 20.21], [-6.88, 5.45, 20.21], [0.0, 7.98, 20.31], [1.51, 10.29, 20.36], [-4.48, 3.69, 20.36], [2.98, 9.22, 20.48], [-0.0, 10.09, 21.23], [2.98, 10.9, 21.22], [-8.02, 6.32, 21.3], [-3.9, 6.32, 21.29], [2.97, 7.87, 21.56], [-0.01, 11.65, 22.17], [-1.51, 7.47, 22.53], [1.51, 7.48, 22.55], [-0.01, 8.34, 22.6], [1.47, 9.93, 22.8], [-1.48, 9.94, 22.81], [-5.97, 4.89, 22.87], [-4.44, 5.75, 22.93], [-7.48, 5.75, 22.95], [2.95, 8.17, 23.39], [-0.01, 11.94, 24.01], [2.02, 6.89, 24.21], [-2.05, 6.88, 24.18], [-0.02, 8.83, 24.39], [2.96, 9.71, 24.43], [-0.01, 10.49, 25.01], [1.4, 9.49, 25.17], [-1.46, 9.48, 25.15], [-5.82, 5.48, 24.97], [-0.98, 7.64, 25.31], [0.89, 7.63, 25.33], [-5.1, 8.77, 7.55], [2.13, 2.18, 7.56], [3.0, 4.42, 7.7], [-7.33, 7.0, 7.6], [-4.57, 7.01, 7.6], [5.95, 5.99, 7.84], [-2.98, 6.88, 8.13], [-5.95, 7.6, 8.48], [-2.07, 9.58, 8.53], [-3.89, 9.58, 8.53], [5.96, 4.53, 8.77], [-2.98, 8.31, 9.35], [-1.53, 10.69, 9.81], [4.51, 4.1, 9.81], [2.98, 4.87, 9.94], [4.44, 6.51, 9.9], [7.47, 6.5, 9.9], [-5.95, 8.07, 10.24], [-4.44, 8.96, 10.2], [1.47, 2.37, 10.19], [5.96, 4.81, 10.62], [-2.98, 8.57, 11.19], [-3.9, 10.12, 11.46], [-2.06, 10.12, 11.46], [2.98, 5.56, 11.54], [5.95, 6.39, 11.5], [-2.98, 7.23, 12.28], [4.45, 6.16, 12.4], [7.46, 6.16, 12.4], [-5.95, 8.47, 12.45], [2.05, 4.41, 12.55], [3.9, 4.41, 12.55], [-8.0, 7.08, 13.82], [-3.9, 7.08, 13.82], [-2.98, 9.61, 13.92], [-1.47, 11.92, 13.97], [4.45, 5.32, 13.97], [2.98, 4.25, 14.09], [5.95, 5.15, 14.83], [2.98, 5.94, 14.84], [-5.03, 7.94, 14.93], [-6.88, 7.94, 14.93], [2.98, 2.88, 15.16], [-5.95, 6.67, 15.78], [-4.48, 9.09, 16.16], [1.51, 2.5, 16.16], [-2.98, 9.96, 16.21], [-1.49, 11.52, 16.38], [4.47, 4.93, 16.38], [2.98, 6.49, 16.55], [-7.43, 7.36, 16.59], [-4.48, 7.36, 16.59], [2.98, 3.19, 16.98], [-5.95, 6.98, 17.6], [2.05, 1.92, 17.83], [-5.03, 8.51, 17.83], [-2.98, 10.51, 17.92], [2.98, 4.71, 17.93], [5.95, 5.6, 18.67], [-1.51, 11.13, 18.79], [4.48, 4.53, 18.79], [-2.98, 6.84, 18.84], [-3.9, 9.37, 18.94], [-2.05, 9.37, 18.94], [6.88, 5.45, 20.21], [5.03, 5.45, 20.21], [-5.95, 7.98, 20.31], [4.48, 3.69, 20.36], [-1.51, 10.29, 20.36], [-2.98, 9.22, 20.48], [2.98, 3.49, 21.23], [-2.98, 10.91, 21.23], [3.9, 6.33, 21.31], [8.0, 6.33, 21.32], [-2.97, 7.86, 21.53], [2.98, 5.05, 22.17], [-7.47, 7.47, 22.54], [-4.44, 7.48, 22.53], [-5.96, 8.36, 22.54], [4.48, 3.31, 22.76], [1.46, 3.32, 22.76], [5.96, 4.89, 22.96], [7.47, 5.75, 23.0], [4.43, 5.76, 22.97], [-2.96, 8.16, 23.35], [2.97, 5.37, 24.01], [-3.87, 6.89, 24.17], [-7.99, 6.88, 24.2], [2.94, 2.3, 24.27], [-2.98, 9.67, 24.37], [2.98, 3.91, 24.97], [-4.55, 9.48, 25.1], [1.58, 2.96, 25.13], [5.24, 5.15, 25.18], [-6.82, 7.67, 25.23], [-5.05, 7.75, 25.12], [-2.13, 2.18, 7.55], [5.11, 8.77, 7.56], [-2.95, 4.42, 7.7], [4.58, 7.0, 7.6], [7.34, 7.01, 7.6], [-0.0, 5.99, 7.84], [0.0, 0.29, 8.13], [5.96, 7.6, 8.48], [0.91, 2.99, 8.53], [-0.91, 2.99, 8.53], [0.0, 4.53, 8.77], [-0.0, 1.72, 9.35], [1.45, 4.09, 9.81], [-1.45, 4.1, 9.81], [-2.98, 4.87, 9.94], [-1.51, 6.51, 9.9], [1.51, 6.5, 9.9], [5.96, 8.07, 10.24], [-1.47, 2.37, 10.2], [4.44, 8.96, 10.19], [0.0, 4.81, 10.62], [0.0, 1.98, 11.19], [-0.92, 3.52, 11.46], [0.92, 3.52, 11.46], [-2.98, 5.56, 11.54], [-0.0, 6.39, 11.5], [0.0, 0.64, 12.28], [-1.51, 6.16, 12.4], [1.51, 6.16, 12.4], [5.95, 8.47, 12.45], [-3.9, 4.41, 12.55], [-2.05, 4.41, 12.55], [3.9, 7.08, 13.82], [8.0, 7.08, 13.82], [0.0, 3.01, 13.92], [1.51, 5.32, 13.97], [-1.51, 5.32, 13.97], [-2.98, 4.25, 14.09], [0.0, 5.15, 14.83], [-2.98, 5.94, 14.84], [6.88, 7.94, 14.93], [5.03, 7.94, 14.93], [-2.98, 2.88, 15.16], [5.95, 6.67, 15.78], [-1.51, 2.5, 16.16], [4.48, 9.09, 16.16], [0.0, 3.37, 16.21], [1.49, 4.93, 16.38], [-1.49, 4.93, 16.38], [-2.98, 6.49, 16.55], [4.48, 7.36, 16.59], [7.43, 7.36, 16.59], [-2.98, 3.19, 16.98], [5.95, 6.98, 17.6], [5.03, 8.51, 17.83], [-2.05, 1.92, 17.83], [0.0, 3.92, 17.92], [-2.98, 4.71, 17.93], [0.0, 5.6, 18.67], [1.47, 4.53, 18.79], [-1.47, 4.53, 18.79], [0.0, 0.25, 18.84], [-0.93, 2.78, 18.94], [0.93, 2.78, 18.94], [0.93, 5.45, 20.21], [-0.93, 5.45, 20.21], [5.95, 7.98, 20.31], [-1.47, 3.69, 20.36], [1.47, 3.69, 20.36], [0.0, 2.62, 20.48], [-2.98, 3.48, 21.24], [-0.0, 4.31, 21.22], [-2.05, 6.32, 21.29], [2.05, 6.33, 21.3], [-0.0, 1.27, 21.55], [-2.98, 5.04, 22.15], [4.43, 7.49, 22.57], [7.47, 7.48, 22.57], [5.96, 8.36, 22.58], [-1.47, 3.32, 22.8], [-4.48, 3.32, 22.81], [0.0, 4.9, 22.88], [1.51, 5.75, 22.96], [-1.52, 5.75, 22.94], [0.02, 1.56, 23.38], [-2.98, 5.36, 23.98], [8.04, 6.9, 24.23], [3.86, 6.92, 24.22], [-2.96, 2.3, 24.35], [0.01, 3.1, 24.41], [-2.98, 3.96, 24.98], [-1.56, 3.02, 25.17], [4.54, 9.59, 25.17], [-0.08, 5.41, 25.04], [4.99, 7.8, 25.24], [6.95, 7.79, 25.24], [1.92, 5.76, 47.61], [4.16, 4.35, 48.45], [4.17, 9.6, 45.93], [1.93, 7.9, 45.83], [1.93, 6.24, 43.55], [4.16, 4.55, 43.55], [4.16, 9.54, 41.23], [1.93, 7.85, 41.23], [1.93, 6.24, 38.91], [4.16, 4.55, 38.91], [4.16, 9.54, 36.59], [1.93, 7.85, 36.59], [1.93, 6.24, 34.27], [4.16, 4.55, 34.27], [4.16, 9.54, 31.95], [1.93, 7.85, 31.95], [1.78, 6.19, 29.61], [4.03, 4.47, 29.61], [4.16, 9.13, 27.42], [1.58, 8.09, 27.47], [6.39, 5.76, 47.61], [-0.31, 10.94, 48.45], [-0.3, 3.01, 45.93], [6.4, 7.9, 45.83], [6.39, 6.24, 43.55], [-0.31, 11.15, 43.55], [-0.31, 2.94, 41.23], [6.39, 7.85, 41.23], [6.39, 6.24, 38.91], [-0.31, 11.15, 38.91], [-0.31, 2.94, 36.59], [6.39, 7.85, 36.59], [6.39, 6.24, 34.27], [-0.31, 11.15, 34.27], [-0.31, 2.94, 31.95], [6.39, 7.85, 31.95], [6.29, 5.99, 29.96], [-0.18, 11.38, 29.84], [-0.83, 2.47, 27.31], [6.04, 6.94, 27.26], [-2.54, 5.76, 47.61], [-0.31, 4.35, 48.45], [-0.3, 9.6, 45.93], [-2.53, 7.9, 45.83], [-2.54, 6.24, 43.55], [-0.31, 4.55, 43.55], [-0.31, 9.54, 41.23], [-2.54, 7.85, 41.23], [-2.54, 6.24, 38.91], [-0.31, 4.55, 38.91], [-0.31, 9.54, 36.59], [-2.54, 7.85, 36.59], [-2.54, 6.24, 34.27], [-0.31, 4.55, 34.27], [-0.31, 9.54, 31.95], [-2.54, 7.85, 31.95], [-2.39, 6.22, 29.65], [-0.36, 4.34, 29.5], [-0.28, 10.25, 27.36], [-1.99, 8.01, 27.42], [-7.01, 5.76, 47.61], [-4.77, 4.35, 48.45], [-4.76, 9.6, 45.93], [-7.0, 7.9, 45.83], [-7.0, 6.24, 43.55], [-4.77, 4.55, 43.55], [-4.77, 9.54, 41.23], [-7.0, 7.85, 41.23], [-7.0, 6.24, 38.91], [-4.77, 4.55, 38.91], [-4.77, 9.54, 36.59], [-7.0, 7.85, 36.59], [-7.0, 6.24, 34.27], [-4.77, 4.55, 34.27], [-4.77, 9.54, 31.95], [-7.0, 7.85, 31.95], [-6.77, 6.28, 29.63], [-4.61, 4.47, 29.54], [-4.56, 9.29, 27.42], [1.8, 1.47, 27.43]], "relaxed_positions_A": [[0.85, 8.77, 7.55], [-0.85, 8.77, 7.56], [0.02, 11.01, 7.7], [-1.38, 7.0, 7.6], [1.38, 7.01, 7.6], [-5.96, 5.99, 7.84], [2.98, 6.88, 8.13], [0.0, 7.6, 8.48], [3.89, 9.58, 8.53], [2.07, 9.58, 8.53], [-5.95, 4.53, 8.77], [2.98, 8.31, 9.35], [-4.5, 4.09, 9.81], [1.53, 10.69, 9.81], [0.0, 11.46, 9.94], [-7.47, 6.51, 9.9], [-4.44, 6.5, 9.9], [0.0, 8.07, 10.24], [1.51, 8.96, 10.2], [-1.51, 8.96, 10.19], [-5.95, 4.81, 10.62], [2.98, 8.57, 11.19], [2.06, 10.12, 11.46], [3.9, 10.12, 11.46], [-0.0, 12.15, 11.54], [-5.95, 6.39, 11.5], [2.98, 7.23, 12.28], [-7.46, 6.16, 12.4], [-4.45, 6.16, 12.4], [0.0, 8.47, 12.45], [-0.93, 11.0, 12.55], [0.93, 11.0, 12.55], [-2.05, 7.08, 13.82], [2.05, 7.08, 13.82], [2.98, 9.61, 13.92], [-4.45, 5.32, 13.97], [1.47, 11.92, 13.97], [0.0, 10.85, 14.09], [-5.95, 5.15, 14.83], [0.0, 12.53, 14.84], [0.93, 7.94, 14.93], [-0.93, 7.94, 14.93], [0.0, 9.47, 15.16], [0.0, 6.67, 15.78], [1.47, 9.09, 16.16], [-1.47, 9.09, 16.16], [2.98, 9.96, 16.21], [-4.47, 4.93, 16.38], [1.49, 11.52, 16.38], [0.0, 13.08, 16.55], [-1.47, 7.36, 16.59], [1.47, 7.36, 16.59], [0.0, 9.78, 16.98], [0.0, 6.98, 17.6], [-0.93, 8.51, 17.83], [0.93, 8.51, 17.83], [2.98, 10.51, 17.92], [0.0, 11.3, 17.93], [-5.95, 5.6, 18.67], [-4.48, 4.53, 18.79], [1.51, 11.13, 18.79], [2.98, 6.84, 18.84], [2.05, 9.37, 18.94], [3.9, 9.37, 18.94], [-5.03, 5.45, 20.21], [-6.88, 5.45, 20.21], [0.0, 7.98, 20.31], [1.51, 10.29, 20.36], [-4.48, 3.69, 20.36], [2.98, 9.22, 20.48], [-0.0, 10.12, 21.23], [2.98, 10.89, 21.21], [-8.01, 6.32, 21.3], [-3.9, 6.32, 21.3], [2.98, 7.86, 21.56], [-0.01, 11.65, 22.17], [-1.51, 7.46, 22.55], [1.51, 7.47, 22.57], [-0.0, 8.32, 22.65], [1.48, 9.92, 22.81], [-1.48, 9.93, 22.83], [-5.96, 4.91, 22.86], [-4.43, 5.74, 22.96], [-7.48, 5.74, 22.96], [2.96, 8.15, 23.4], [-0.01, 11.93, 24.01], [2.04, 6.87, 24.23], [-2.05, 6.86, 24.2], [-0.02, 8.81, 24.46], [2.95, 9.63, 24.46], [-0.01, 10.5, 25.06], [1.42, 9.48, 25.19], [-1.46, 9.47, 25.19], [-5.88, 5.39, 25.03], [-0.96, 7.58, 25.35], [0.91, 7.6, 25.36], [-5.1, 8.77, 7.55], [2.13, 2.18, 7.56], [3.0, 4.42, 7.7], [-7.33, 7.0, 7.6], [-4.57, 7.01, 7.6], [5.95, 5.99, 7.84], [-2.98, 6.88, 8.13], [-5.95, 7.6, 8.48], [-2.07, 9.58, 8.53], [-3.89, 9.58, 8.53], [5.96, 4.53, 8.77], [-2.98, 8.31, 9.35], [-1.53, 10.69, 9.81], [4.51, 4.1, 9.81], [2.98, 4.87, 9.94], [4.44, 6.51, 9.9], [7.47, 6.5, 9.9], [-5.95, 8.07, 10.24], [-4.44, 8.96, 10.2], [1.47, 2.37, 10.19], [5.96, 4.81, 10.62], [-2.98, 8.57, 11.19], [-3.9, 10.12, 11.46], [-2.06, 10.12, 11.46], [2.98, 5.56, 11.54], [5.95, 6.39, 11.5], [-2.98, 7.23, 12.28], [4.45, 6.16, 12.4], [7.46, 6.16, 12.4], [-5.95, 8.47, 12.45], [2.05, 4.41, 12.55], [3.9, 4.41, 12.55], [-8.0, 7.08, 13.82], [-3.9, 7.08, 13.82], [-2.98, 9.61, 13.92], [-1.47, 11.92, 13.97], [4.45, 5.32, 13.97], [2.98, 4.25, 14.09], [5.95, 5.15, 14.83], [2.98, 5.94, 14.84], [-5.03, 7.94, 14.93], [-6.88, 7.94, 14.93], [2.98, 2.88, 15.16], [-5.95, 6.67, 15.78], [-4.48, 9.09, 16.16], [1.51, 2.5, 16.16], [-2.98, 9.96, 16.21], [-1.49, 11.52, 16.38], [4.47, 4.93, 16.38], [2.98, 6.49, 16.55], [-7.43, 7.36, 16.59], [-4.48, 7.36, 16.59], [2.98, 3.19, 16.98], [-5.95, 6.98, 17.6], [2.05, 1.92, 17.83], [-5.03, 8.51, 17.83], [-2.98, 10.51, 17.92], [2.98, 4.71, 17.93], [5.95, 5.6, 18.67], [-1.51, 11.13, 18.79], [4.48, 4.53, 18.79], [-2.98, 6.84, 18.84], [-3.9, 9.37, 18.94], [-2.05, 9.37, 18.94], [6.88, 5.45, 20.21], [5.03, 5.45, 20.21], [-5.95, 7.98, 20.31], [4.48, 3.69, 20.36], [-1.51, 10.29, 20.36], [-2.98, 9.22, 20.48], [2.98, 3.52, 21.23], [-2.98, 10.9, 21.22], [3.9, 6.33, 21.31], [8.0, 6.32, 21.31], [-2.97, 7.85, 21.54], [2.98, 5.05, 22.17], [-7.46, 7.46, 22.55], [-4.43, 7.47, 22.56], [-5.96, 8.32, 22.6], [4.48, 3.3, 22.79], [1.47, 3.3, 22.77], [5.96, 4.92, 22.9], [7.47, 5.75, 22.99], [4.43, 5.75, 22.96], [-2.96, 8.13, 23.37], [2.98, 5.35, 24.01], [-3.87, 6.87, 24.2], [-8.0, 6.87, 24.22], [2.94, 2.29, 24.34], [-2.97, 9.59, 24.43], [2.99, 3.92, 25.02], [-4.56, 9.47, 25.14], [1.57, 2.96, 25.16], [5.35, 5.15, 25.14], [-6.83, 7.62, 25.27], [-5.07, 7.69, 25.18], [-2.13, 2.18, 7.55], [5.11, 8.77, 7.56], [-2.95, 4.42, 7.7], [4.58, 7.0, 7.6], [7.34, 7.01, 7.6], [-0.0, 5.99, 7.84], [0.0, 0.29, 8.13], [5.96, 7.6, 8.48], [0.91, 2.99, 8.53], [-0.91, 2.99, 8.53], [0.0, 4.53, 8.77], [-0.0, 1.72, 9.35], [1.45, 4.09, 9.81], [-1.45, 4.1, 9.81], [-2.98, 4.87, 9.94], [-1.51, 6.51, 9.9], [1.51, 6.5, 9.9], [5.96, 8.07, 10.24], [-1.47, 2.37, 10.2], [4.44, 8.96, 10.19], [0.0, 4.81, 10.62], [0.0, 1.98, 11.19], [-0.92, 3.52, 11.46], [0.92, 3.52, 11.46], [-2.98, 5.56, 11.54], [-0.0, 6.39, 11.5], [0.0, 0.64, 12.28], [-1.51, 6.16, 12.4], [1.51, 6.16, 12.4], [5.95, 8.47, 12.45], [-3.9, 4.41, 12.55], [-2.05, 4.41, 12.55], [3.9, 7.08, 13.82], [8.0, 7.08, 13.82], [0.0, 3.01, 13.92], [1.51, 5.32, 13.97], [-1.51, 5.32, 13.97], [-2.98, 4.25, 14.09], [0.0, 5.15, 14.83], [-2.98, 5.94, 14.84], [6.88, 7.94, 14.93], [5.03, 7.94, 14.93], [-2.98, 2.88, 15.16], [5.95, 6.67, 15.78], [-1.51, 2.5, 16.16], [4.48, 9.09, 16.16], [0.0, 3.37, 16.21], [1.49, 4.93, 16.38], [-1.49, 4.93, 16.38], [-2.98, 6.49, 16.55], [4.48, 7.36, 16.59], [7.43, 7.36, 16.59], [-2.98, 3.19, 16.98], [5.95, 6.98, 17.6], [5.03, 8.51, 17.83], [-2.05, 1.92, 17.83], [0.0, 3.92, 17.92], [-2.98, 4.71, 17.93], [0.0, 5.6, 18.67], [1.47, 4.53, 18.79], [-1.47, 4.53, 18.79], [0.0, 0.25, 18.84], [-0.93, 2.78, 18.94], [0.93, 2.78, 18.94], [0.93, 5.45, 20.21], [-0.93, 5.45, 20.21], [5.95, 7.98, 20.31], [-1.47, 3.69, 20.36], [1.47, 3.69, 20.36], [0.0, 2.62, 20.48], [-2.98, 3.51, 21.24], [0.0, 4.3, 21.22], [-2.05, 6.32, 21.31], [2.05, 6.33, 21.32], [-0.0, 1.26, 21.55], [-2.97, 5.04, 22.16], [4.44, 7.48, 22.58], [7.47, 7.47, 22.57], [5.96, 8.34, 22.63], [-1.47, 3.31, 22.82], [-4.47, 3.33, 22.84], [0.01, 4.9, 22.88], [1.52, 5.74, 22.97], [-1.51, 5.74, 22.96], [0.01, 1.54, 23.38], [-2.98, 5.35, 24.0], [8.03, 6.88, 24.23], [3.87, 6.89, 24.22], [-2.96, 2.31, 24.41], [0.02, 3.04, 24.42], [-2.98, 3.95, 25.02], [-1.55, 2.98, 25.19], [4.54, 9.55, 25.2], [0.01, 5.33, 25.08], [5.02, 7.75, 25.26], [6.92, 7.73, 25.25], [1.93, 5.82, 47.65], [4.16, 4.4, 48.5], [4.17, 9.66, 45.98], [1.94, 7.96, 45.87], [1.93, 6.3, 43.59], [4.16, 4.61, 43.59], [4.16, 9.6, 41.28], [1.93, 7.91, 41.28], [1.93, 6.3, 38.96], [4.16, 4.61, 38.96], [4.16, 9.6, 36.64], [1.93, 7.91, 36.64], [1.93, 6.3, 34.32], [4.16, 4.61, 34.32], [4.16, 9.6, 32.0], [1.93, 7.91, 32.0], [1.79, 6.24, 29.64], [4.06, 4.51, 29.65], [4.25, 9.21, 27.45], [1.66, 8.14, 27.51], [6.39, 5.82, 47.65], [-0.3, 11.0, 48.5], [-0.29, 3.06, 45.98], [6.4, 7.96, 45.87], [6.4, 6.3, 43.59], [-0.3, 11.21, 43.59], [-0.3, 3.0, 41.28], [6.4, 7.91, 41.28], [6.4, 6.3, 38.96], [-0.3, 11.21, 38.96], [-0.3, 3.0, 36.64], [6.4, 7.91, 36.64], [6.4, 6.3, 34.32], [-0.3, 11.21, 34.32], [-0.3, 3.0, 32.0], [6.4, 7.91, 32.0], [6.33, 6.03, 30.03], [-0.15, 11.41, 29.88], [-1.0, 2.54, 27.36], [6.01, 6.89, 27.31], [-2.54, 5.82, 47.65], [-0.3, 4.4, 48.5], [-0.29, 9.66, 45.98], [-2.53, 7.96, 45.87], [-2.53, 6.3, 43.59], [-0.3, 4.61, 43.59], [-0.3, 9.6, 41.28], [-2.53, 7.91, 41.28], [-2.53, 6.3, 38.96], [-0.3, 4.61, 38.96], [-0.3, 9.6, 36.64], [-2.53, 7.91, 36.64], [-2.53, 6.3, 34.32], [-0.3, 4.61, 34.32], [-0.3, 9.6, 32.0], [-2.53, 7.91, 32.0], [-2.35, 6.29, 29.7], [-0.35, 4.38, 29.56], [-0.25, 10.32, 27.38], [-2.03, 8.06, 27.43], [-7.0, 5.82, 47.65], [-4.77, 4.4, 48.5], [-4.76, 9.66, 45.98], [-6.99, 7.96, 45.87], [-7.0, 6.3, 43.59], [-4.77, 4.61, 43.59], [-4.77, 9.6, 41.28], [-7.0, 7.91, 41.28], [-7.0, 6.3, 38.96], [-4.77, 4.61, 38.96], [-4.77, 9.6, 36.64], [-7.0, 7.91, 36.64], [-7.0, 6.3, 34.32], [-4.77, 4.61, 34.32], [-4.77, 9.6, 32.0], [-7.0, 7.91, 32.0], [-6.78, 6.39, 29.61], [-4.62, 4.57, 29.58], [-4.65, 9.34, 27.43], [1.66, 1.57, 27.45]], "largest_force_eV_per_A": 0.014}, "notes_on_the_results": {"warnings": ["Alone, the slab of MgB₇ has states deep in its gap, as a face that isn't fully reconstructed does. Its bare levels, the dipole and the work may therefore be far from a real surface's, and so may the line-up where the crystals hardly bond.", "r²SCAN inverts InSb's bands, at least with spin–orbit coupling, so its shifts are those of its p and s levels at Γ, which were told apart once beforehand. Its edges are less sure for that."]}, "run_times": ["structure search with the learned potential PET-MAD and D3 (368 atoms): 840 s on 16 vCPUs (Intel Xeon).", "r²SCAN+rVV10 potentials and edges of a bulk crystal in our DFT code, 2 runs (2 to 32 atoms): 5 to 11 s each on 16 vCPUs (AMD EPYC, Intel Xeon).", "HSE06 band edges of a bulk crystal in our DFT code, 2 runs (2 to 32 atoms): 6 to 22 s each on 16 vCPUs (AMD EPYC, Intel Xeon).", "r²SCAN+rVV10 relaxation of a slab in our DFT code, 3 runs (80 to 368 atoms): 166 to 2,123 s each on 16 vCPUs (Intel Xeon).", "r²SCAN+rVV10 single point of a slab in our DFT code, 3 runs (80 to 368 atoms): 68 to 521 s each on 16 vCPUs (AMD EPYC, Intel Xeon)."]}